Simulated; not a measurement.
{"formula": "PdTa4S8", "space_group": "P6_3/mmc", "property": "magnetic ground state among collinear orders", "method": {"name": "r²SCAN", "program": "dft", "known_error": "On metals with no moment on V to Ni or in an f shell in our tests, it told rightly whether a magnet has a net moment or is an antiferromagnet in 4 of 7, gave moments to 7 of 18 that have no magnetic order, and made weak magnets' moments several times too large. Its competing phases and elements may have used any of our builds. Put on one zero, their energies agreed within 0.13 meV per atom in nine of ten, but about one magnetic run in fifty ended in another state."}, "notes": ["The moments are spins alone, and a site's is that within a sphere whose radius is about 0.4 of its atom's shortest bond.", "A label such as Ta1 counts that element's sites, in the structure's order.", "The values with spin–orbit coupling rest on a further run, with no atom moved and the spins started along c. All the others leave it out.", "r²SCAN can give a metal moments that are too large, or that the real one lacks, and can choose the wrong order."], "caution": "Some of these results are doubtful; see the notes after them.", "structure": {"cell": {"a": 6.688, "c": 12.432}, "sites": [["Pd", "2a", 0, 0, 0], ["Ta", "2b", 0, 0, 0.25], ["Ta", "6h", 0.4925, 0.985, 0.25], ["S", "4f", "1/3", "2/3", 0.1199], ["S", "12k", 0.1692, 0.3384, 0.6275]], "relaxed_in": "r²SCAN", "starting_structure": "a guess, made by putting other elements into another crystal's structure, and relaxing or resizing it with learned potentials"}, "values": {"magnetic_order": "ferromagnetic", "kind_of_order_is_decided_in_this_method": true, "net_moment_μB_per_formula_unit": 1.23, "magnetisation_T": 0.059, "site_moments_μB": {"Pd": 0.45, "Ta1": 0.07, "Ta2": 0.04, "S2": 0.05}, "spin_polarisation_at_fermi_level_percent": -2, "with_spin_orbit": {"sizes_of_spin_moments_μB": {"Pd": 0.45}, "net_spin_moment_μB_per_formula_unit": 1.14}, "without_it_on_the_same_k_points": {"sizes_of_spin_moments_μB": {"Pd": 0.48}, "net_spin_moment_μB_per_formula_unit": 1.27}, "list_of_orders": [{"order": "parallel spins", "energy_meV_per_magnetic_atom": 0}, {"order": "spins opposed in 2/3 of the Pd–Pd pairs at 6.69 Å", "energy_meV_per_magnetic_atom": 6.5}]}, "ground_state": {"method": "r²SCAN", "program": "dft", "energy_above_hull_meV_per_atom": 0}, "notes_on_the_results": {"notes": ["By their coarse meshes of k-points, the list's energies can be several meV off.", "The polarisation is averaged over about 0.1 eV, and is negative since it favours the minority spin.", "This is the lowest state found from 14 collinear starts. The list's distances and energies, per Pd, are from rougher runs with fewer k-points, on one structure close to the final one. With the full k-points, and relaxed only where that promised a gain, the best other state lies 7.7 meV per Pd higher."]}}